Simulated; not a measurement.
{"formula": "Pt(SeO3)2", "space_group": "Pa-3", "property": "elastic stiffness", "method": {"name": "r²SCAN, from the stresses under small strains with the atoms relaxed, at 0 K", "program": "dft", "known_error": "In our tests of r²SCAN on semiconductors and insulators without moments, the bulk modulus was typically 6% from the measured one (167 crystals), and the shear modulus 4%, mostly too high (57)."}, "notes": ["The values leave out spin–orbit coupling.", "The remaining notes are on the crystal's structure and ground state.", "In our tests on compounds of Rh, Ir, Pd, Pt or Au with oxygen or a halogen, the gap in r²SCAN was typically 30 to 50% narrower than HSE06's, which may itself be too wide."], "caution": "Some of these results are doubtful; see the notes after them.", "structure": {"cell": {"a": 7.951}, "sites": [["Pt", "4a", 0, 0, 0], ["Se", "8c", 0.3347, 0.3347, 0.3347], ["O", "24d", 0.0228, 0.5257, 0.7487]], "relaxed_in": "r²SCAN", "starting_structure": "a guess, made by putting other elements into another crystal's structure, and relaxing or resizing it with learned potentials"}, "values": {"bulk_modulus_GPa": null, "shear_modulus_GPa": null, "young_modulus_GPa": null, "poisson_ratio": null, "elastically_stable": null, "elastic_constants_GPa": null, "density_g_per_cm3": 5.93}, "ground_state": {"method": "r²SCAN", "program": "dft", "energy_above_hull_meV_per_atom": 0, "magnetic_order": "none"}, "notes_on_the_results": {"notes": ["A strain of about 1% moves atoms by up to 0.34 Å, too far for the stresses to be taken as linear in it, so there are no reliable elastic constants. The crystal is very soft along that motion, or unstable. Atoms of the site O move furthest, one of them roughly along [01−1], under the strain ε₂ = +1%, ε₅ = −1.5%.", "A linear fit to the stresses all the same gives, in GPa, C₁₁ = 91.4, C₁₂ = 47.5, C₄₄ = 16.4 (atoms relaxed under strains of about 1%). Hill's mean of those gives a bulk modulus of 62.2 GPa and a shear modulus of 18.4 GPa. These numbers may be far off, and don't count as results."]}, "run_times": {"this_property": ["r²SCAN relaxation in a fixed cell for the elastic constants, 2 runs (36 atoms, 54 k-points): 52 s (8 steps) and 66 s (7 steps) on 16 vCPUs (AMD EPYC)."]}}